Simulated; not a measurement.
{"title": "Ordered monolayers of R–SO₃H (R = octadecyl) on bare Ta(110)", "method": "Plane-wave PAW DFT in VASP 6.6.1, at 0 K with no vibrations. rev-vdW-DF2 relaxed the structures, and r²SCAN+rVV10, optB88-vdW and BEEF-vdW are single points on those. The three vdW-DFs use VASP's recommended PAW datasets at 500 eV, and r²SCAN+rVV10 harder ones at 600 eV. The single points have real-space projectors, a dipole correction and on a metal a finer mesh of k-points than the relaxations. Smearing is Gaussian, of 0.15 eV on a metal and otherwise 0.03, and energies are extrapolated to none. At each density, rigid molecules with extended chains were packed from random starts, the learned potential PET-MAD-S with D3 relaxed and varied the best of those, and DFT relaxed the lowest few. The free molecule is the lowest of up to four conformers, with its chain extended.", "known_errors": "This kind of calculation missed our marks against measured monolayers, each of which was compared at its measured density, or else at the one with the lowest energy per molecule. For 33 layers the change of work function was off by 0.5 to 0.6 eV (69 to 87%, by the functional), mostly too negative, which is about as poor as guessing one value. Only 8 of those were measured from a clean face, and there rev-vdW-DF2 was off by 0.4 eV (56%). The tilts of 22 were off by 23° (109%), mostly too large. The thicknesses of 13 were off by 18%, and the densities of 18 by 19%, both mostly too small. The energies are unchecked. A second, harder search of 55 random layers found a packing over 0.1 eV lower for 3 of them, by up to 0.3 eV (16%). It moved their changes of work function, which depend strongly on the packing, by about 0.14 eV (12%) on average, and by up to 1.6 eV. Finer k-points moved 16 layers' energies by at most 0.02 eV (0.3% on average). The layer is a perfect crystal with at most three molecules in its cell, on a flat face. So small a cell can space the heads unevenly, which overstates a layer's crowding. A real layer has disordered chains, domains and pinholes, and may rebuild the face, as thiolates do on Cu, Ag and Au by binding adatoms. The search started from the stated form of the head, with acidic protons free to move, so another form may be lower. No barrier to forming the layer, or to its falling apart, was calculated. The energies leave out the entropy that a gas loses on binding, and any solvent, so they don't by themselves say which density forms. ", "face": {"name": "bare Ta(110)", "made": "The slab was cut from the bulk crystal, with 4 atomic layers. The lowest 2 are held at the bulk's places. It keeps the lattice constants of r²SCAN+rVV10, and was relaxed again in each layer's own cell."}, "molecule": {"formula": "C₁₈H₃₈O₃S", "smiles": "OS(=O)(=O)CCCCCCCCCCCCCCCCCC", "R": "octadecyl"}, "equation": "R–SO₃H → RSO₃* + ½ H₂", "notation": "* marks what is on the face, and a negative energy is downhill from the clean face and the gas. A tilt is from the face's normal, and the thickness runs from the clean face's highest atom to each molecule's highest, both other than H, and is averaged over the cell's molecules. The change of work function is that of the vacuum level over the face, against that under the slab.", "layers": [{"molecules_per_nm²": 5.21, "area_per_molecule_Å²": 19.2, "molecules_in_the_cell": 2, "k_points": "5×9", "energy_of_the_equation_per_molecule_eV": {"rev-vdW-DF2": -3.86, "r²SCAN+rVV10": -4.15, "optB88-vdW": -4.63, "BEEF-vdW": -3.14}, "energy_per_area_in_rev-vdW-DF2_eV_per_nm²": -20.1, "change_of_work_function_eV": {"rev-vdW-DF2": -3.08, "r²SCAN+rVV10": -3.32, "optB88-vdW": -3.05, "BEEF-vdW": -3.0}, "work_function_of_the_clean_slab_eV": {"rev-vdW-DF2": 5.01, "r²SCAN+rVV10": 5.0, "optB88-vdW": 4.99, "BEEF-vdW": 5.01}, "tilt_of_each_tail_degrees": [25, 25], "thickness_Å": 24.0, "gauche_bonds_within_the_cell's_tails": 0, "each_molecule's_bonds_to_the_face_Å": ["O–Ta 2.22, O–Ta 2.33, O–Ta 2.40, O–Ta 2.41", "O–Ta 2.16, O–Ta 2.22"], "packings_relaxed_with_the_potential": 80, "DFT's_other_packings_above_it_eV_per_molecule": [0.04, 0.04]}, {"molecules_per_nm²": 4.35, "area_per_molecule_Å²": 23.0, "molecules_in_the_cell": 1, "k_points": "8×10", "energy_of_the_equation_per_molecule_eV": {"rev-vdW-DF2": -3.91, "r²SCAN+rVV10": -4.14, "optB88-vdW": -4.63, "BEEF-vdW": -3.45}, "energy_per_area_in_rev-vdW-DF2_eV_per_nm²": -17.0, "change_of_work_function_eV": {"rev-vdW-DF2": -3.44, "r²SCAN+rVV10": -3.69, "optB88-vdW": -3.36, "BEEF-vdW": -3.25}, "work_function_of_the_clean_slab_eV": {"rev-vdW-DF2": 5.04, "r²SCAN+rVV10": 5.01, "optB88-vdW": 4.99, "BEEF-vdW": 5.01}, "tilt_of_each_tail_degrees": [37], "thickness_Å": 21.5, "gauche_bonds_within_the_cell's_tails": 0, "each_molecule's_bonds_to_the_face_Å": ["O–Ta 2.26, O–Ta 2.27, O–Ta 2.28"], "packings_relaxed_with_the_potential": 80, "DFT's_other_packings_above_it_eV_per_molecule": [0.0, 0.04]}, {"molecules_per_nm²": 3.72, "area_per_molecule_Å²": 26.8, "molecules_in_the_cell": 2, "k_points": "4×9", "energy_of_the_equation_per_molecule_eV": {"rev-vdW-DF2": -3.95, "r²SCAN+rVV10": -4.21, "optB88-vdW": -4.7, "BEEF-vdW": -3.48}, "energy_per_area_in_rev-vdW-DF2_eV_per_nm²": -14.7, "change_of_work_function_eV": {"rev-vdW-DF2": -2.74, "r²SCAN+rVV10": -2.94, "optB88-vdW": -2.71, "BEEF-vdW": -2.65}, "work_function_of_the_clean_slab_eV": {"rev-vdW-DF2": 4.98, "r²SCAN+rVV10": 5.0, "optB88-vdW": 4.99, "BEEF-vdW": 5.0}, "tilt_of_each_tail_degrees": [48, 48], "thickness_Å": 18.4, "gauche_bonds_within_the_cell's_tails": 0, "each_molecule's_bonds_to_the_face_Å": ["O–Ta 2.19, O–Ta 2.23, O–Ta 2.27", "O–Ta 2.14, O–Ta 2.19"], "packings_relaxed_with_the_potential": 78, "DFT's_other_packings_above_it_eV_per_molecule": [0.02, 0.06]}], "between_the_densities": {"molecules_per_nm²_with_the_lowest_energy_per_molecule": {"rev-vdW-DF2": 3.72, "r²SCAN+rVV10": 3.72, "optB88-vdW": 3.72, "BEEF-vdW": 3.72}, "one_density_is_within_0.05_eV_of_the_lowest_in_every_method": true, "energy_of_each_added_molecule_eV": {"from 3.72 to 4.35 per nm²": {"rev-vdW-DF2": -3.7, "r²SCAN+rVV10": -3.7, "optB88-vdW": -4.2, "BEEF-vdW": -3.3}, "from 4.35 to 5.21 per nm²": {"rev-vdW-DF2": -3.6, "r²SCAN+rVV10": -4.2, "optB88-vdW": -4.6, "BEEF-vdW": -1.6}}, "note": "An added molecule's energy is a small difference between two layers, which magnifies their errors several times."}, "structure_of_one_layer": {"molecules_per_nm²": 4.35, "cell_Å": [[4.754, 2.689, 0.0], [-3.803, 2.689, 0.0], [0.0, 0.0, 54.0]], "atoms_Å": ["Ta 0.95 1.34 1.00 held", "Ta 1.90 2.69 3.33 held", "Ta -1.90 1.34 5.66", "Ta -0.95 2.69 8.00", "Ta 0.00 4.03 1.00 held", "Ta 0.00 0.00 3.33 held", "Ta 0.95 1.34 5.63", "Ta 1.90 2.68 8.00", "Ta -1.90 1.34 1.00 held", "Ta -0.95 2.69 3.33 held", "Ta 0.00 4.03 5.63", "Ta 0.02 -0.01 7.95", "O -0.18 7.73 10.24", "S -0.34 6.29 10.61", "O -1.64 5.67 10.23", "O 0.82 5.47 10.20", "C -0.31 6.26 12.39", "C -0.41 4.83 12.94", "C -0.04 4.79 14.43", "C -0.06 3.38 15.02", "C 0.39 3.34 16.48", "C 0.41 1.93 17.07", "C 0.90 1.90 18.52", "C 0.94 0.49 19.11", "C 1.44 0.46 20.56", "C 1.48 -0.95 21.16", "C 1.98 -0.98 22.60", "C 2.02 -2.39 23.20", "C 2.52 -2.42 24.64", "C 2.55 -3.82 25.25", "C 3.06 -3.84 26.69", "C 3.06 -5.24 27.31", "C 3.56 -5.26 28.75", "C 3.54 -6.66 29.37", "H -1.13 6.91 12.73", "H 0.65 6.73 12.66", "H 0.27 4.18 12.36", "H -1.43 4.44 12.77", "H -0.73 5.44 15.00", "H 0.97 5.22 14.56", "H -1.08 2.95 14.93", "H 0.60 2.73 14.41", "H 1.40 3.79 16.56", "H -0.27 3.99 17.09", "H -0.60 1.49 17.01", "H 1.06 1.28 16.45", "H 0.26 2.54 19.14", "H 1.92 2.34 18.57", "H 1.58 -0.16 18.49", "H -0.07 0.04 19.07", "H 0.80 1.10 21.18", "H 2.46 0.90 20.61", "H 0.46 -1.40 21.11", "H 2.12 -1.60 20.53", "H 1.34 -0.33 23.22", "H 3.00 -0.54 22.64", "H 1.00 -2.83 23.16", "H 2.66 -3.04 22.57", "H 1.89 -1.76 25.26", "H 3.54 -1.98 24.68", "H 1.53 -4.25 25.21", "H 3.18 -4.48 24.62", "H 2.43 -3.17 27.31", "H 4.08 -3.42 26.73", "H 3.69 -5.91 26.69", "H 2.04 -5.66 27.27", "H 4.59 -4.85 28.79", "H 2.94 -4.57 29.36", "H 4.16 -7.36 28.78", "H 2.51 -7.06 29.39", "H 3.92 -6.66 30.40"]}, "run_times": ["rev-vdW-DF2 relaxation of a molecule in VASP, with the learned potential PET-MAD-S choosing the steps, 3 runs (60 atoms): 833 to 1,070 s each on 32 vCPUs (AMD EPYC).", "single points of a molecule in VASP, in rev-vdW-DF2, optB88-vdW, BEEF-vdW (60 atoms): 626 s on 32 vCPUs (AMD EPYC).", "single points of a molecule in VASP, in r²SCAN+rVV10 (60 atoms): 760 s on 32 vCPUs (AMD EPYC).", "rev-vdW-DF2 relaxation of a molecule in VASP, with the learned potential PET-MAD-S choosing the steps (2 atoms): 160 s on 8 vCPUs (AMD EPYC).", "single points of a molecule in VASP, in rev-vdW-DF2, optB88-vdW, BEEF-vdW (2 atoms): 206 s on 8 vCPUs (AMD EPYC).", "single points of a molecule in VASP, in r²SCAN+rVV10 (2 atoms): 183 s on 8 vCPUs (AMD EPYC).", "search over packings with the learned potential PET-MAD-S and D3, 2 runs (138 to 146 atoms): 582 to 773 s each on 32 vCPUs (AMD EPYC, Intel Xeon).", "rev-vdW-DF2 relaxation in VASP, with the learned potential PET-MAD-S choosing the steps, 10 runs (71 to 146 atoms): 1,800 to 26,251 s each on 32 vCPUs (AMD EPYC, Intel Xeon).", "rev-vdW-DF2 relaxation in VASP, with the learned potential PET-MAD-S choosing the steps, 7 runs (12 to 28 atoms): 751 to 2,640 s each on 16 vCPUs (AMD EPYC, Intel Xeon).", "single points in VASP, in rev-vdW-DF2, optB88-vdW, BEEF-vdW, 4 runs (71 to 146 atoms): 2,464 to 6,951 s each on 32 vCPUs (AMD EPYC, Intel Xeon).", "single points in VASP, in r²SCAN+rVV10, 6 runs (12 to 146 atoms): 2,984 to 8,516 s each on 32 vCPUs (AMD EPYC, Intel Xeon).", "single points in VASP, in rev-vdW-DF2, with spin, 3 runs (71 to 146 atoms): 1,433 to 2,342 s each on 32 vCPUs (AMD EPYC, Intel Xeon).", "single points in VASP, in rev-vdW-DF2, optB88-vdW, BEEF-vdW, 4 runs (12 to 28 atoms): 3,266 to 8,278 s each on 16 vCPUs (AMD EPYC).", "search over packings with the learned potential PET-MAD-S and D3 (71 atoms): 349 s on 16 vCPUs (Intel Xeon)."]}